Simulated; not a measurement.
{"formula": "Mn2Co5Ga3", "space_group": "R-3m", "property": "plasma frequency and Fermi velocity", "method": {"name": "r²SCAN", "program": "The DFT code and BoltzTraP2 26.3.1", "known_error": "In our tests on 28 metals, its plasma frequencies missed the measured ones by 13% in the median and were mostly too high, most of all in the magnets Fe and FeSn, at 1.7 and 2.6 times the measured."}, "notes": ["BoltzTraP2 interpolated the bands from 266 irreducible k-points. The sums over the Fermi surface are at 300 K, without spin–orbit coupling. The plasma frequency is Drude's, unscreened. All electrons are taken to have one mean free path λ, which isn't calculated. Correlations that make electrons heavier are left out.", "These are the figures of the magnetic order that is given, and can change much with that order.", "The remaining notes are on the crystal's structure and ground state.", "r²SCAN can give a metal moments that are too large, or that the real one lacks, and can choose the wrong order."], "caution": "The crystal's structure or ground state is in some doubt; see the notes after the results.", "values": {"plasma_frequency_eV": 2.84, "rms_fermi_velocity_1e5_m_per_s": 2.91, "resistivity_times_mean_free_path_1e-16_ohm_m2": 19.8, "lowest_plasma_frequency_eV": 0.38, "highest_plasma_frequency_eV": 3.46, "resistivity_times_mean_free_path_along_best_axis_1e-16_ohm_m2": 13.3, "resistivity_times_mean_free_path_along_worst_axis_1e-16_ohm_m2": 874}, "structure": {"cell": {"a": 4.031, "c": 49.506}, "sites": [["Mn", "6c", 0, 0, 0.0996], ["Mn", "6c", 0, 0, 0.2989], ["Co", "6c", 0, 0, 0.0497], ["Co", "6c", 0, 0, 0.1505], ["Co", "6c", 0, 0, 0.25], ["Co", "6c", 0, 0, 0.3492], ["Co", "6c", 0, 0, 0.4509], ["Ga", "3a", 0, 0, 0], ["Ga", "3b", 0, 0, 0.5], ["Ga", "6c", 0, 0, 0.2015], ["Ga", "6c", 0, 0, 0.4002]], "relaxed_in": "r²SCAN", "starting_structure": "a guess, made by putting other elements into another crystal's structure, and relaxing or resizing it with learned potentials"}, "ground_state": {"method": "r²SCAN", "program": "dft", "energy_above_hull_meV_per_atom": 0, "magnetic_order": "antiferromagnetic", "kind_of_order_is_decided_in_this_method": false}, "notes_on_the_results": {"notes": ["The plasma frequency is 3.46 eV in the ab plane and 0.38 along c, with a root mean square of 2.84. On their own k-mesh, these sums have 0.42 states per eV and atom at the Fermi level.", "The resistivity times λ is 13.3 × 10⁻¹⁶ Ω m² in the ab plane and 874 along c, with a harmonic mean of 19.8.", "The remaining notes are on the crystal's structure and ground state.", "The magnetic order is undecided, since the lowest states are too close to rank with confidence."]}, "run_times": {"this_property": ["r²SCAN single point with band energies, 5 runs (20 atoms, 512 k-points, spin-polarised): from 79 s (bands at 40 k-points) to 3.4 min (bands at 320 k-points) on 16 vCPUs (AMD EPYC), summing to 12 min.", "BoltzTraP2, band interpolation and Boltzmann transport, 3 runs (20 atoms, 20 bands): from 6 s (40 irreducible k-points) to 6 s (266 irreducible k-points) on 4 vCPUs (Intel Xeon), summing to 18 s.", "Together these used 3.3 vCPU-hours."]}}